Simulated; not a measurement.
{"material": "Fm-3m PbS(111) on C2/c Bi₂Se₃O₁₀(100)", "family": "junctions of semiconductors and insulators", "design": {"substrate": "Bi2Se3O10", "film": "PbS", "fit": 1}, "method": "One abrupt interface between two stoichiometric slabs in vacuum, at 0 K, with the film strained to the substrate. Indices are on the axes of each space group's standard setting. Each crystal was relaxed beforehand in r²SCAN+rVV10 in VASP. The learned potential PET-MAD ranked its faces and endings, and with D3 chose the arrangement, and but for magnetic metals and some other magnets set the film's thinning and inner displacements and each slab's far face, which DFT holds as they are. r²SCAN+rVV10 in our DFT code (PAW, 480 eV, dipole correction) relaxed up to 6 Å on each side of the interface, and the same atoms of each slab alone, for up to three pairs of endings. The values are those of the pair with the highest work of separation less the cost of its two cuts, which is the potential's less what the bare slabs gain in DFT. Band edges are those of the unstrained bulk crystals in HSE06, plus any spin–orbit shift, lined up by the atoms' potentials in each slab's middle, and followed to the interface along any field there. The spin–orbit shifts of Bi₂Se₃O₁₀ and PbS are HSE06's own, on that build. They're how far the whole zone's edges move, against the mean potential, when the coupling is turned on.", "check_against_measurements": {"summary": "The valence offsets were compared with published measurements on 103 pairs, whatever face was measured, and the conduction offsets on 40, many of them derived from measured gaps. They were 0.91 and 0.93 eV off (root mean square). Half of the valence offsets were within 0.38 eV, but 19 missed by over 1 eV, and the worst by 3.9 eV. Sorted afterwards, those with a face that is said to be made neutral by a partly filled plane, or with a warning of a field, did no better than predicting no change, and those with a gap of over 6 eV were about 1.2 eV off. The work and the dipole are unchecked. About a fifth of the library was added after this comparison: most of its magnets, ordered alloys and semimetals, every crystal of over 24 atoms, and those with Pr, Nd or a noble gas.", "properties": {"valence offset": {"bar": "missed, with a mean error in a change of 0.92 eV, against a bar of 0.35 and 1.76 for predicting no change", "least_change_taken_as_resolved": "0.95 eV"}, "conduction offset": {"bar": "missed, with a mean error in a change of 0.70 eV, against a bar of 0.35 and 1.42 for predicting no change", "least_change_taken_as_resolved": "0.95 eV"}}}, "known_limit": "Our DFT code often warns that a k-mesh, which is shifted off Γ, lacks the crystal's symmetry. For 107 bulk crystals with that warning, the HSE06 gaps were within 0.1 eV of VASP's. Its effect on the slabs is untested.", "warnings": ["Only those faces of Bi₂Se₃O₁₀ that have small cells were tried, so it may have one of lower energy.", "Nothing tests how far the two crystals would react in time, or whether this interface could be grown. Other faces, endings or oxygen contents can give very different values."], "caution": "Some of these results are doubtful; see the notes after them.", "substrate": {"formula": "Bi2Se3O10", "space_group": "C2/c", "lattice_lengths_A": [15.754, 7.417, 8.029], "face": "(100)", "cells_in_the_ending": 1, "outer_planes_before_relaxing": "O, SeO at 1.2 Å, O at 1.6 Å, O at 2.7 Å (the cut goes through a plane of Se₂O₄, and leaves it partly filled, with SeO₂)", "on_the_relaxed_bare_face": "each element's outermost atom lies at a depth of 0.0 Å for O, 0.7 Å for Se and 3.1 Å for Bi", "hse06_gap_eV": 4.45, "r2scan_rvv10_gap_without_spin_orbit_coupling_eV": 3.95, "spin_orbit_coupling_included": true, "bare_ionisation_energy_eV": 9.11, "bare_electron_affinity_eV": 4.66}, "film": {"formula": "PbS", "space_group": "Fm-3m", "lattice_lengths_A": [5.944, 5.944, 5.944], "face": "(111)", "cells_in_the_ending": 2, "outer_planes_before_relaxing": "Pb, S₂ at 1.7 Å", "on_the_relaxed_bare_face": "each element's outermost atom lies at a depth of 0.0 Å for Pb and 1.3 Å for S", "note": "The lattice lengths are the unstrained crystal's, and the bare levels the strained film's.", "hse06_gap_eV": 0.3, "r2scan_rvv10_gap_without_spin_orbit_coupling_eV": 0.59, "spin_orbit_coupling_included": true, "bare_ionisation_energy_eV": 4.03, "bare_electron_affinity_eV": 3.73}, "fit": "4 cells of PbS(111) on 1 of Bi₂Se₃O₁₀(100), with [1-21] along [010], in 59.5 Å² and 146 atoms; the film is strained by +1.9% and −4.5% in the plane and +1.8% along its normal", "values": {"valence_offset_eV": 4.3, "conduction_offset_eV": 0.15, "work_of_separation_J_per_m2": 0.24, "shortest_distance_across_A": 2.84, "interface_dipole_eV": -0.78, "alignment": "between types I and II, as the two conduction edges are nearly level"}, "standard_errors": {}, "definitions": {"valence_offset_eV": "The film's valence edge less the substrate's.", "conduction_offset_eV": "The film's conduction edge less the substrate's.", "work_of_separation_J_per_m2": "The energy to part the interface into two relaxed slabs, with the film still strained.", "shortest_distance_across_A": "The shortest distance between an atom of the substrate and one of the film.", "interface_dipole_eV": "How far joining raises the film's levels against the substrate's, from where a common vacuum level puts them."}, "search": ["the learned potential PET-MAD, with D3's dispersion, relaxed 32 placings, and has a work of separation of 0.51 J/m² for this one", "Bi₂Se₃O₁₀ ends, before relaxing and in one cell of its face, in O, SeO at 1.2 Å, O at 1.6 Å, O at 2.7 Å (the cut goes through a plane of Se₂O₄, and leaves it partly filled, with SeO₂)", "PbS(111) is made neutral by a partly filled outer plane, and ends, before relaxing and in 2 cells of its face, in Pb, S₂ at 1.7 Å"], "other_endings": [], "bonding": "shortest distance across 2.84 Å (Pb–O, the film's atom first); contacts within 1.17 times their covalent radii and 0.7 Å of both atoms' shortest: none", "structure": {"cell_A": [[7.417, 0.0, 0.0], [0.0, 8.029, 0.0], [0.0, 0.0, 61.44]], "symbols": "O O Se O O Se Se O O Bi Bi O O O O O O O O Bi Bi O O Se Se O O O O Se Se O O O O Se Se O O Bi Bi O O O O O O O O Bi Bi O O Se Se O O O O Se Se O O O O Se Se O O Bi Bi O O O O O O O O Bi Bi O O Se Se O O Se O O Pb S S Pb Pb S S Pb Pb S S Pb Pb S S Pb Pb S S Pb Pb S S Pb Pb S S Pb Pb S S Pb Pb S S Pb Pb S S Pb Pb S S Pb Pb S S Pb Pb S S Pb Pb S S Pb", "substrate_atoms": 90, "positions_from_the_learned_potential_A": [[2.73, 4.58, 6.66], [4.83, 6.29, 7.18], [4.05, 4.92, 7.52], [5.05, 3.59, 7.73], [3.58, 4.99, 9.2], [0.42, 3.93, 9.07], [6.62, 7.86, 9.11], [0.79, 5.57, 9.33], [6.05, 1.4, 8.95], [2.53, 6.81, 10.01], [4.64, 2.9, 9.91], [1.56, 3.02, 9.95], [5.45, 7.11, 10.12], [0.48, 0.03, 10.32], [6.56, 3.88, 10.29], [2.88, 0.78, 11.58], [4.52, 4.75, 11.76], [2.05, 5.73, 11.8], [5.4, 1.63, 11.83], [0.95, 1.98, 11.9], [6.29, 6.1, 11.97], [2.7, 3.25, 12.58], [4.59, 7.27, 12.77], [3.15, 4.85, 12.82], [4.2, 0.91, 12.77], [0.09, 3.87, 13.24], [7.33, 7.89, 13.24], [1.73, 1.31, 14.35], [5.69, 5.33, 14.35], [0.84, 7.97, 14.61], [6.58, 3.96, 14.61], [5.69, 2.59, 14.87], [1.73, 6.6, 14.87], [7.33, 0.03, 15.98], [0.09, 4.04, 15.98], [4.26, 6.97, 16.4], [3.15, 2.96, 16.4], [4.65, 0.6, 16.46], [2.77, 4.62, 16.46], [6.34, 1.84, 17.26], [1.08, 5.86, 17.26], [5.46, 6.21, 17.36], [1.96, 2.2, 17.36], [4.43, 3.03, 17.61], [2.98, 7.05, 17.61], [6.69, 3.91, 18.87], [0.73, 7.92, 18.87], [5.66, 0.73, 19.13], [1.75, 4.74, 19.13], [4.79, 5.1, 19.22], [2.63, 1.08, 19.22], [6.48, 6.34, 20.03], [0.94, 2.32, 20.03], [6.86, 8.0, 20.09], [0.55, 3.98, 20.09], [3.8, 6.91, 20.51], [3.62, 2.9, 20.51], [5.43, 4.35, 21.62], [1.98, 0.34, 21.62], [4.54, 2.98, 21.88], [2.87, 7.0, 21.88], [1.98, 5.63, 22.14], [5.43, 1.61, 22.14], [3.62, 3.07, 23.25], [3.8, 7.08, 23.25], [0.55, 2.09, 23.61], [6.9, 6.03, 23.67], [0.97, 3.7, 23.84], [6.54, 7.69, 23.74], [2.71, 4.95, 24.48], [4.82, 0.86, 24.44], [1.71, 1.24, 24.62], [5.7, 5.28, 24.61], [0.79, 6.13, 24.89], [6.65, 2.15, 24.75], [3.09, 6.93, 26.16], [4.57, 2.95, 26.2], [2.12, 3.87, 26.48], [5.58, 7.79, 26.36], [1.12, 0.15, 26.35], [6.43, 4.07, 26.47], [2.81, 1.36, 27.24], [4.88, 5.45, 27.42], [3.26, 3.0, 27.37], [4.39, 7.06, 27.34], [7.37, 1.93, 27.34], [6.24, 3.61, 28.88], [7.07, 2.18, 29.0], [6.24, 0.93, 29.58], [1.14, 2.4, 29.69], [5.97, 4.47, 54.78], [4.69, 2.46, 53.46], [0.65, 4.47, 53.18], [6.92, 2.46, 51.54], [3.16, 4.47, 51.58], [5.53, 4.47, 49.74], [2.0, 2.46, 49.88], [0.58, 4.47, 48.05], [4.28, 2.46, 48.05], [6.76, 2.46, 46.3], [3.05, 4.47, 46.3], [1.81, 2.46, 44.56], [5.52, 4.47, 44.56], [0.58, 4.47, 42.81], [4.28, 2.46, 42.81], [3.05, 4.47, 41.06], [6.76, 2.46, 41.06], [1.81, 2.46, 39.32], [5.52, 4.47, 39.32], [4.28, 2.46, 37.57], [0.58, 4.47, 37.57], [3.05, 4.46, 35.97], [6.65, 2.46, 35.88], [5.42, 4.5, 34.0], [1.64, 2.47, 34.1], [3.83, 2.5, 32.13], [0.49, 4.51, 32.52], [2.57, 4.52, 30.85], [5.97, 0.45, 54.78], [4.69, 6.47, 53.46], [0.65, 0.46, 53.18], [6.92, 6.48, 51.54], [3.16, 0.45, 51.58], [5.53, 0.45, 49.74], [2.0, 6.47, 49.88], [0.58, 0.46, 48.05], [4.28, 6.48, 48.05], [6.76, 6.48, 46.3], [3.05, 0.46, 46.3], [1.81, 6.48, 44.56], [5.52, 0.46, 44.56], [0.58, 0.46, 42.81], [4.28, 6.48, 42.81], [3.05, 0.46, 41.06], [6.76, 6.48, 41.06], [1.81, 6.48, 39.32], [5.52, 0.46, 39.32], [4.28, 6.48, 37.57], [0.58, 0.46, 37.57], [3.04, 0.47, 35.95], [6.53, 6.49, 35.77], [5.45, 0.44, 33.99], [1.69, 6.48, 34.15], [3.96, 6.47, 32.42], [0.54, 0.43, 32.55], [2.61, 0.49, 30.83]], "relaxed_positions_A": [[2.73, 4.58, 6.66], [4.83, 6.29, 7.18], [4.05, 4.92, 7.52], [5.05, 3.59, 7.73], [3.58, 4.99, 9.2], [0.42, 3.93, 9.07], [6.62, 7.86, 9.11], [0.79, 5.57, 9.33], [6.05, 1.4, 8.95], [2.53, 6.81, 10.01], [4.64, 2.9, 9.91], [1.56, 3.02, 9.95], [5.45, 7.11, 10.12], [0.48, 0.03, 10.32], [6.56, 3.88, 10.29], [2.88, 0.78, 11.58], [4.52, 4.75, 11.76], [2.05, 5.73, 11.8], [5.4, 1.63, 11.83], [0.95, 1.98, 11.9], [6.29, 6.1, 11.97], [2.7, 3.25, 12.58], [4.59, 7.27, 12.77], [3.15, 4.85, 12.82], [4.2, 0.91, 12.77], [0.09, 3.87, 13.24], [7.33, 7.89, 13.24], [1.73, 1.31, 14.35], [5.69, 5.33, 14.35], [0.84, 7.97, 14.61], [6.58, 3.96, 14.61], [5.69, 2.59, 14.87], [1.73, 6.6, 14.87], [7.33, 0.03, 15.98], [0.09, 4.04, 15.98], [4.26, 6.97, 16.4], [3.15, 2.96, 16.4], [4.65, 0.6, 16.46], [2.77, 4.62, 16.46], [6.34, 1.84, 17.26], [1.08, 5.86, 17.26], [5.46, 6.21, 17.36], [1.96, 2.2, 17.36], [4.43, 3.03, 17.61], [2.98, 7.05, 17.61], [6.69, 3.91, 18.87], [0.73, 7.92, 18.87], [5.66, 0.73, 19.13], [1.75, 4.74, 19.13], [4.79, 5.1, 19.22], [2.63, 1.08, 19.22], [6.48, 6.34, 20.03], [0.94, 2.32, 20.03], [6.86, 8.0, 20.09], [0.55, 3.98, 20.09], [3.8, 6.91, 20.51], [3.62, 2.9, 20.51], [5.43, 4.35, 21.62], [1.98, 0.34, 21.62], [4.54, 2.98, 21.88], [2.87, 7.0, 21.88], [1.98, 5.63, 22.14], [5.43, 1.61, 22.14], [3.62, 3.07, 23.25], [3.8, 7.08, 23.25], [0.54, 2.09, 23.66], [6.9, 6.04, 23.71], [0.98, 3.7, 23.88], [6.53, 7.71, 23.73], [2.71, 4.96, 24.58], [4.83, 0.84, 24.54], [1.64, 1.23, 24.69], [5.69, 5.32, 24.63], [0.8, 6.15, 24.92], [6.59, 2.21, 24.72], [3.15, 6.93, 26.17], [4.56, 3.0, 26.21], [2.14, 3.9, 26.54], [5.62, 7.81, 26.39], [1.13, 0.16, 26.49], [6.46, 4.05, 26.54], [2.86, 1.37, 27.21], [4.93, 5.47, 27.47], [3.28, 3.01, 27.43], [4.43, 7.07, 27.38], [7.4, 1.95, 27.28], [6.13, 3.52, 28.78], [7.05, 2.12, 28.98], [6.22, 0.82, 29.43], [1.08, 2.42, 29.65], [6.02, 4.47, 54.75], [4.74, 2.46, 53.43], [0.69, 4.47, 53.15], [6.97, 2.46, 51.51], [3.2, 4.47, 51.55], [5.57, 4.47, 49.71], [2.04, 2.46, 49.85], [0.62, 4.47, 48.02], [4.33, 2.47, 48.02], [6.8, 2.47, 46.27], [3.09, 4.47, 46.27], [1.85, 2.47, 44.53], [5.56, 4.47, 44.53], [0.62, 4.47, 42.78], [4.33, 2.47, 42.78], [3.09, 4.47, 41.03], [6.8, 2.47, 41.03], [1.85, 2.47, 39.29], [5.56, 4.47, 39.29], [4.33, 2.47, 37.54], [0.62, 4.47, 37.54], [3.08, 4.46, 35.88], [6.69, 2.46, 35.78], [5.43, 4.47, 34.05], [1.65, 2.47, 34.03], [3.9, 2.48, 32.01], [0.48, 4.5, 32.42], [2.61, 4.56, 30.88], [6.02, 0.45, 54.75], [4.74, 6.47, 53.43], [0.69, 0.46, 53.15], [6.97, 6.48, 51.51], [3.2, 0.46, 51.55], [5.57, 0.46, 49.71], [2.04, 6.48, 49.85], [0.62, 0.46, 48.02], [4.33, 6.48, 48.02], [6.8, 6.48, 46.27], [3.09, 0.46, 46.27], [1.85, 6.48, 44.53], [5.56, 0.46, 44.53], [0.62, 0.46, 42.78], [4.33, 6.48, 42.78], [3.09, 0.46, 41.03], [6.8, 6.48, 41.03], [1.85, 6.48, 39.29], [5.56, 0.46, 39.29], [4.33, 6.48, 37.54], [0.62, 0.46, 37.54], [3.07, 0.47, 35.85], [6.57, 6.48, 35.68], [5.43, 0.46, 34.05], [1.67, 6.47, 34.1], [4.01, 6.47, 32.32], [0.53, 0.43, 32.46], [2.64, 0.4, 30.88]], "largest_force_eV_per_A": 0.065}, "notes_on_the_results": {"warnings": ["Bi₂Se₃O₁₀'s bare levels, and so the dipole, are those of its partly filled plane, and may be far from a real surface's. So may the line-up, where the crystals hardly bond.", "PbS's bare levels, and so the dipole, are those of its partly filled plane, and may be far from a real surface's. So may the line-up, where the crystals hardly bond.", "Spin–orbit coupling may close or invert PbS's gap, so its edges may be out by a few tenths of an eV.", "The joined cell has rearranged, moving an atom of O in Bi₂Se₃O₁₀ by 1.4 Å, and another search could end elsewhere.", "Alone, the slab of Bi₂Se₃O₁₀ has rearranged, moving an atom of O by 1.4 Å, much as in the joined cell. Its bare levels are that slab's, and the work is measured against it.", "The comparison with measurements had no search of the whole zone, and took every spin–orbit shift from r²SCAN, so it doesn't test how the edges of Bi₂Se₃O₁₀ and PbS are found here."]}, "run_times": ["structure search with the learned potential PET-MAD and D3 (146 atoms): 443 s on 16 vCPUs (AMD EPYC).", "r²SCAN+rVV10 potentials and edges of a bulk crystal in our DFT code, 2 runs (2 to 30 atoms): 5 to 12 s each on 16 vCPUs (AMD EPYC).", "HSE06 band edges of a bulk crystal in our DFT code (30 atoms): 10 s on 60 vCPUs (AMD EPYC).", "HSE06 band edges of a bulk crystal in our DFT code (2 atoms): 8 s on 16 vCPUs (AMD EPYC).", "r²SCAN+rVV10 relaxation of a slab in our DFT code, 3 runs (56 to 146 atoms): 53 to 240 s each on 16 vCPUs (AMD EPYC).", "r²SCAN+rVV10 single point of a slab in our DFT code, 3 runs (56 to 146 atoms): 41 to 300 s each on 16 vCPUs (AMD EPYC, Intel Xeon).", "HSE06 band edges of Bi₂Se₃O₁₀, at listed points and over the zone, in our DFT code (30 atoms): 31 s on 16 vCPUs (Intel Xeon).", "HSE06 band edges of Bi₂Se₃O₁₀ over the zone, without and with spin–orbit coupling, each started from r²SCAN, in our DFT code (30 atoms): 659 s on 16 vCPUs (Intel Xeon).", "HSE06 band edges of PbS, at listed points and over the zone, in our DFT code (2 atoms): 9 s on 16 vCPUs (AMD EPYC).", "HSE06 band edges of PbS over the zone, without and with spin–orbit coupling, each started from r²SCAN, in our DFT code (2 atoms): 54 s on 16 vCPUs (Intel Xeon)."]}